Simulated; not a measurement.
{"series": "Single impacts of H at 5 eV on a rearranged form of amorphous Si₃N₄ with F and NH, along the normal", "what_changes": "the aim", "about": "These values are gathered from the members' own records, and the series may have further members that aren't given here. A pair of members is compared in the methods that have both. The methods disagree on it if two put it in opposite orders, each by more than any stated margin, and it's otherwise too close to tell if one is within that margin. Signs are counted likewise. A percentage is null where the mean size is within the margin. Agreement between methods doesn't show that they're right.", "quantities": [{"quantity": "the share of its energy that the projectile takes away, in %", "methods_and_checks": ["Each value is from one trajectory of a neutral atom into a slab at rest, by Born–Oppenheimer dynamics in VASP in the functional that is named. It hasn't been checked against measurements. The periodic cells are small, which can change what leaves and the damage. Such cells were tested against much larger ones with Ar, on a learned potential. Where either cell lost an atom off its top, both lost as many in about 70%. The counts of broken bonds differed by 28% of their mean. Bonds are judged by distance."], "members": [{"member": "a point 0.1 Å from the highest Si atom", "note": "In r²SCAN: The H is reflected, and keeps 3.37 eV (67.4% of its energy). Nothing else leaves within 116 fs. No bond is left broken or new. Its own record lists a doubt.", "r²SCAN": 67.4}, {"member": "point 1 of an evenly scattered sequence", "note": "In r²SCAN: The H is reflected, and keeps 4.30 eV (86.1% of its energy). Nothing else leaves within 99 fs. No bond is left broken or new. Its own record lists a doubt.", "r²SCAN": 86.1}]}, {"quantity": "the projectile's greatest depth beneath the host's highest atom, in Å", "methods_and_checks": ["Each value is from one trajectory of a neutral atom into a slab at rest, by Born–Oppenheimer dynamics in VASP in the functional that is named. It hasn't been checked against measurements."], "members": [{"member": "a point 0.1 Å from the highest Si atom", "note": "Its own record lists a doubt.", "r²SCAN": -0.46}, {"member": "point 1 of an evenly scattered sequence", "note": "Its own record lists a doubt.", "r²SCAN": 0.45}]}, {"quantity": "the greatest kinetic energy of any of the slab's atoms, in eV", "methods_and_checks": ["Each value is from one trajectory of a neutral atom into a slab at rest, by Born–Oppenheimer dynamics in VASP in the functional that is named. It hasn't been checked against measurements."], "members": [{"member": "a point 0.1 Å from the highest Si atom", "note": "Its own record lists a doubt.", "r²SCAN": 0.7}, {"member": "point 1 of an evenly scattered sequence", "note": "Its own record lists a doubt.", "r²SCAN": 0.1}]}, {"quantity": "the potential energy at the step with the greatest force on the projectile, in eV", "methods_and_checks": ["Single points in VASP on structures from one r²SCAN trajectory for each member, counted from the slab at rest and the projectile far away. All the methods share those structures, and what an impact leaves is partly chance, so their agreement doesn't make a jump between members a trend. No such energy has been checked against a measurement."], "members": [{"member": "a point 0.1 Å from the highest Si atom", "note": "Its own record lists a doubt.", "r²SCAN": 3.85, "r²SCAN+rVV10": 3.78, "PBEsol": 3.44, "RPBE": 3.91}, {"member": "point 1 of an evenly scattered sequence", "note": "Its own record lists a doubt.", "r²SCAN": 3.31, "r²SCAN+rVV10": 3.28, "PBEsol": 3.08, "RPBE": 3.46}], "agreement": {"margin": 0.2, "all methods": {"on_each_member's_sign": {"agree": 2, "disagree": 0}, "on_each_pair's_order": {"agree": 1, "disagree": 0}}, "r²SCAN+rVV10 against r²SCAN": {"on_each_member's_sign": {"agree": 2, "disagree": 0}, "on_each_pair's_order": {"agree": 1, "disagree": 0}, "mean_difference": -0.05, "mean_absolute_difference_as_percent_of_the_mean_size": 1.4, "mean_absolute_difference_in_changes_between_members_as_percent_of_their_mean_size": 7.4}, "PBEsol against r²SCAN": {"on_each_member's_sign": {"agree": 2, "disagree": 0}, "on_each_pair's_order": {"agree": 1, "disagree": 0}, "mean_difference": -0.32, "mean_absolute_difference_as_percent_of_the_mean_size": 8.9, "mean_absolute_difference_in_changes_between_members_as_percent_of_their_mean_size": 33.3}, "RPBE against r²SCAN": {"on_each_member's_sign": {"agree": 2, "disagree": 0}, "on_each_pair's_order": {"agree": 1, "disagree": 0}, "mean_difference": 0.105, "mean_absolute_difference_as_percent_of_the_mean_size": 2.9, "mean_absolute_difference_in_changes_between_members_as_percent_of_their_mean_size": 16.7}}}]}